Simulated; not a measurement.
{"material": "I-43d Cu₁₅Si₄(100) on I4/mmm Ba₂SnO₄(001)", "family": "metals on semiconductors and insulators", "design": {"substrate": "Ba2SnO4", "film": "Cu15Si4", "fit": 1}, "method": "One abrupt interface between two stoichiometric slabs in vacuum, at 0 K, with the film strained to the substrate. Indices are on the axes of each space group's standard setting. Each crystal was relaxed beforehand in r²SCAN+rVV10 in VASP. The learned potential PET-MAD ranked its faces and endings, and with D3 chose the arrangement, and but for magnetic metals and some other magnets set the film's thinning and inner displacements and each slab's far face, which DFT holds as they are. r²SCAN+rVV10 in our DFT code (PAW, 480 eV, dipole correction) relaxed up to 6 Å on each side of the interface, and the same atoms of each slab alone, for up to three pairs of endings. The values are those of the pair with the highest work of separation less the cost of its two cuts, which is the potential's less what the bare slabs gain in DFT. Band edges are those of the unstrained bulk crystals in HSE06, plus any spin–orbit shift from r²SCAN in VASP, lined up by the atoms' potentials in each slab's middle, and followed to the interface along any field there.", "check_against_measurements": {"summary": "The barriers were compared with published measurements on 249 pairs, whatever face was measured and with a pair's two barriers related by its measured gap, and were 0.45 eV off for electrons and 0.53 for holes (root mean square), with the largest misses on wide gaps. Their differences between two substrates under one metal beat predicting none, though for electrons only narrowly without the gaps of over 5 eV, but those between two metals on one substrate didn't: they were 0.44 eV off against 0.38, though 70% of those measured at 0.2 eV or more had the right sign. The works were compared with those of 62 pairs, mostly from liquid drops on ceramics or glass and then raised by 28% (the median by which the solid metals' calculated surface energies exceed their liquids' measured surface tensions), and were 0.76 J/m² too high on average, most of all on nitrides, SiC and diamond, and their differences were worse than predicting none (1.04 against 0.54 J/m²). The dipole is unchecked. Where two metals' barriers were calculated to differ by 0.65 eV or more, the measured difference was typically a third of that, so a ranking of metals is the calculation's, and may not hold in real contacts. The 25 electron barriers that were calculated at 0.6 eV or less, with 1.5 eV or more for holes, were 0.5 eV too low on average. About a fifth of the library was added after this comparison: most of its magnets, ordered alloys and semimetals, every crystal of over 24 atoms, and those with Pr, Nd or a noble gas. Eleven electron barriers with those metals, seven of them Cr's, were then 0.77 eV off, or 0.43 without Cr on BN, which was 2.2 eV too low. Three more were stopped unfinished.", "properties": {"electron barrier": {"bar": "missed, with an error in a change of substrate of 0.63 eV, against a bar of 0.40 and 1.31 for predicting no change", "least_change_taken_as_resolved": "0.65 eV"}, "hole barrier": {"bar": "missed, with an error in a change of substrate of 0.80 eV, against a bar of 0.40 and 1.71 for predicting no change", "least_change_taken_as_resolved": "0.8 eV"}}, "failed": {"a barrier's change between two metals on one substrate": "an error of 0.44 eV, against a bar of 0.40 and 0.38 for predicting no change", "work of separation": "an error in a change of 1.04 J/m², against a bar of 0.45 and 0.54 for predicting no change"}}, "known_limit": "Against measurements of liquid metals on crystals with a gap, this method's works of separation did worse than predicting no change. They are those of ideal, clean faces, and can be many times the measured ones, above all on diamond, SiC and nitrides. Our DFT code often warns that a k-mesh, which is shifted off Γ, lacks the crystal's symmetry. For 107 bulk crystals with that warning, the HSE06 gaps were within 0.1 eV of VASP's. Its effect on the slabs is untested.", "warnings": ["Only those faces of Cu₁₅Si₄ that have small cells were tried, so it may have one of lower energy.", "Nothing tests how far the two crystals would react in time, or whether this interface could be grown. Other faces, endings or oxygen contents can give very different values."], "caution": "Some of these results are doubtful; see the notes after them.", "substrate": {"formula": "Ba2SnO4", "space_group": "I4/mmm", "lattice_lengths_A": [4.144, 4.144, 13.277], "face": "(001)", "cells_in_the_ending": 1, "outer_planes_before_relaxing": "BaO, SnO₂ at 2.1 Å", "on_the_relaxed_bare_face": "each element's outermost atom lies at a depth of 0.0 Å for O, 0.1 Å for Ba and 2.0 Å for Sn", "hse06_gap_eV": 4.42, "r2scan_rvv10_gap_without_spin_orbit_coupling_eV": 3.47, "spin_orbit_coupling_included": true, "bare_ionisation_energy_eV": 4.86, "bare_electron_affinity_eV": 0.44}, "film": {"formula": "Cu15Si4", "space_group": "I-43d", "lattice_lengths_A": [9.591, 9.591, 9.591], "face": "(100)", "cells_in_the_ending": 1, "outer_planes_before_relaxing": "Cu, Cu₂Si₂ at 0.4 Å, Cu₄ at 1.0 Å, Cu₃ at 1.3 Å (the cut goes through a plane of Cu₂, and leaves it partly filled, with Cu)", "on_the_relaxed_bare_face": "each element's outermost atom lies at a depth of 0.0 Å for Si and 0.0 Å for Cu", "note": "The lattice lengths are the unstrained crystal's, and the bare levels the strained film's.", "bare_work_function_eV": 4.81}, "fit": "1 cell of Cu₁₅Si₄(100) on 5 of Ba₂SnO₄(001), with [001] along [2-10], in 85.9 Å² and 200 atoms; the film is strained by −3.4% and −3.4% in the plane and +4.0% along its normal", "values": {"electron_barrier_eV": 0.78, "hole_barrier_eV": 3.64, "work_of_separation_J_per_m2": 1.32, "shortest_distance_across_A": 1.71, "interface_dipole_eV": 3.6}, "standard_errors": {"work_of_separation_J_per_m2": 0.01, "electron_barrier_eV": 0.03, "hole_barrier_eV": 0.03, "interface_dipole_eV": 0.03}, "definitions": {"electron_barrier_eV": "The substrate's conduction edge less the Fermi level.", "hole_barrier_eV": "The Fermi level less the substrate's valence edge.", "work_of_separation_J_per_m2": "The energy to part the interface into two relaxed slabs, with the film still strained.", "shortest_distance_across_A": "The shortest distance between an atom of the substrate and one of the film.", "interface_dipole_eV": "How far joining raises the film's levels against the substrate's, from where a common vacuum level puts them.", "standard_errors": "Rough allowances for tied endings, a field in a slab, charge in r²SCAN's bands or a semimetal's gap on the k-mesh. They aren't statistical, and leave out the method's own error."}, "search": ["the learned potential PET-MAD, with D3's dispersion, relaxed 48 placings of 3 pairs of endings, and has a work of separation of 1.60 J/m² for this one", "Ba₂SnO₄ ends, before relaxing and in one cell of its face, in BaO, SnO₂ at 2.1 Å", "Cu₁₅Si₄ ends, before relaxing and in one cell of its face, in Cu, Cu₂Si₂ at 0.4 Å, Cu₄ at 1.0 Å, Cu₃ at 1.3 Å (the cut goes through a plane of Cu₂, and leaves it partly filled, with Cu)"], "other_endings": ["in the same DFT with Cu₁₅Si₄ ending in Cu₂Si₂, Cu₄ at 0.6 Å, Cu₃ at 0.9 Å, Cu₂ at 1.2 Å, which ranks 0.00 J/m² behind: electron barrier 0.84 eV, hole barrier 3.58 eV, dipole +3.55 eV and work of separation 1.33 J/m², with a bare work function of 4.82 eV for Cu₁₅Si₄ and Si–O nearest across (its joined cell's furthest atom, of Cu, moved 2.06 Å; less sure, for a rearranged joined cell)", "in the same DFT with Cu₁₅Si₄ ending in Cu₂, Cu₂Si₂ at 0.4 Å, Cu₄ at 1.0 Å, Cu₃ at 1.3 Å, which ranks 0.30 J/m² behind: electron barrier 1.33 eV, hole barrier 3.09 eV, dipole +2.98 eV and work of separation 1.04 J/m², with a bare work function of 4.75 eV for Cu₁₅Si₄ and Si–O nearest across (its joined cell's furthest atom, of Si, moved 1.00 Å)", "another pair of endings ties with the first, in this ranking or in the potential's alone, so its values could have come first"], "bonding": "shortest distance across 1.71 Å (Si–O, the film's atom first); contacts within 1.17 times their covalent radii and 0.7 Å of both atoms' shortest: Si–O 2.3 per nm² at 1.71 Å, Cu–O 1.2 per nm² at 1.89 Å, Cu–Ba 18.6 per nm² at 3.12–3.81 Å", "structure": {"cell_A": [[4.144, 8.288, 0.0], [-8.288, 4.144, 0.0], [0.0, 0.0, 44.8]], "symbols": "O Ba Sn O O Ba O O Ba Sn O O Ba O O Ba Sn O O Ba O O Ba Sn O O Ba O O Ba Sn O O Ba O O Ba Sn O O Ba O O Ba Sn O O Ba O O Ba Sn O O Ba O O Ba Sn O O Ba O O Ba Sn O O Ba O O Ba Sn O O Ba O O Ba Sn O O Ba O O Ba Sn O O Ba O O Ba Sn O O Ba O O Ba Sn O O Ba O Cu Cu Cu Si Si Cu Cu Cu Cu Cu Cu Cu Cu Cu Si Si Cu Cu Cu Cu Cu Cu Si Si Cu Cu Cu Cu Cu Cu Cu Cu Cu Si Si Cu Cu Cu Cu Cu Cu Si Si Cu Cu Cu Cu Cu Cu Cu Cu Cu Si Si Cu Cu Cu Cu Cu Cu Si Si Cu Cu Cu Cu Cu Cu Cu Cu Cu Si Si Cu Cu Cu Cu Cu Cu Si Si Cu Cu Cu Cu Cu Cu Cu Cu Cu Si Si Cu Cu Cu", "substrate_atoms": 105, "positions_from_the_learned_potential_A": [[-4.15, 4.15, 6.76], [-2.07, 6.22, 6.86], [-4.15, 4.14, 8.8], [-2.07, 4.14, 8.8], [-4.15, 6.22, 8.8], [-2.08, 6.22, 10.74], [-4.14, 4.15, 10.87], [-2.07, 6.22, 13.36], [-4.14, 4.14, 13.49], [-2.07, 6.22, 15.43], [-4.14, 6.22, 15.43], [-2.07, 4.14, 15.43], [-0.0, 8.29, 17.38], [-2.07, 6.22, 17.5], [-4.13, 4.14, 20.01], [-2.09, 6.24, 20.09], [-4.13, 4.16, 22.04], [-2.07, 4.15, 22.17], [-4.15, 6.2, 22.09], [-1.97, 6.39, 23.96], [0.03, 8.29, 24.07], [-4.15, 8.29, 6.76], [-2.07, 10.36, 6.86], [-4.15, 8.29, 8.8], [-2.07, 8.29, 8.8], [-4.15, 10.36, 8.8], [-2.08, 10.36, 10.74], [-4.14, 8.29, 10.87], [-2.07, 10.36, 13.36], [-4.14, 8.29, 13.49], [-2.07, 10.36, 15.43], [-4.14, 10.36, 15.43], [-2.07, 8.29, 15.43], [-4.14, 4.14, 17.38], [-2.07, 10.36, 17.5], [-4.21, 8.29, 20.07], [-2.08, 10.35, 20.12], [-4.17, 8.28, 22.13], [-2.08, 8.31, 22.06], [-4.14, 10.34, 22.18], [-2.01, 10.24, 24.16], [-4.09, 4.25, 24.3], [-0.0, 0.0, 6.76], [-6.22, 6.22, 6.86], [4.14, 8.29, 8.8], [-6.22, 4.14, 8.8], [-0.0, 2.07, 8.8], [-6.22, 6.22, 10.74], [-0.0, 0.0, 10.87], [-6.22, 6.22, 13.36], [-8.29, 4.14, 13.49], [-6.22, 6.22, 15.43], [0.0, 2.07, 15.43], [-6.22, 4.14, 15.43], [-4.14, 8.29, 17.38], [-6.22, 6.22, 17.5], [-8.21, 4.14, 20.04], [-6.21, 6.22, 20.1], [-4.12, 12.41, 22.08], [-6.18, 4.13, 22.2], [-0.02, 2.09, 22.2], [-6.26, 6.22, 24.01], [-4.15, 8.15, 24.22], [-0.0, 4.15, 6.76], [2.07, 6.22, 6.86], [-0.0, 4.14, 8.8], [2.07, 4.14, 8.8], [-0.0, 6.22, 8.8], [2.07, 6.22, 10.74], [-0.0, 4.15, 10.87], [2.07, 6.22, 13.36], [0.0, 4.14, 13.49], [2.07, 6.22, 15.43], [0.0, 6.22, 15.43], [-6.22, 8.29, 15.43], [4.14, 8.29, 17.38], [2.07, 6.22, 17.5], [-0.01, 4.09, 20.01], [2.09, 6.2, 20.12], [-0.02, 4.15, 22.03], [2.03, 4.14, 22.2], [0.01, 6.19, 22.04], [2.08, 6.24, 24.18], [4.12, 8.25, 24.13], [-0.0, 8.29, 6.76], [-2.07, 2.07, 6.86], [-0.0, 8.29, 8.8], [2.07, 8.29, 8.8], [-4.15, 2.07, 8.8], [-2.08, 2.07, 10.74], [-0.0, 8.29, 10.87], [-2.07, 2.07, 13.36], [0.0, 8.29, 13.49], [-2.07, 2.07, 15.43], [-4.14, 2.07, 15.43], [2.07, 8.29, 15.43], [-0.0, 4.14, 17.38], [-2.07, 2.07, 17.5], [0.0, 8.33, 20.02], [-2.06, 2.06, 20.1], [0.03, 8.3, 22.05], [2.11, 8.28, 22.05], [-4.13, 2.12, 22.16], [-2.15, 1.95, 24.08], [-0.04, 4.3, 24.29], [-3.86, 6.68, 38.04], [-5.86, 5.26, 37.89], [1.62, 3.8, 37.87], [-8.0, 4.39, 37.97], [-4.5, 8.89, 37.79], [-2.93, 10.63, 37.4], [2.82, 6.86, 37.57], [0.4, 6.32, 37.18], [-4.66, 2.87, 37.18], [0.11, 8.77, 37.12], [-2.26, 8.24, 37.09], [-1.68, 0.98, 36.92], [-2.36, 3.27, 36.64], [-1.87, 5.82, 36.81], [-0.19, 4.16, 36.32], [-4.02, 5.02, 36.34], [-5.29, 7.09, 36.11], [0.61, 1.97, 36.43], [2.11, 5.17, 35.86], [-6.26, 4.13, 35.76], [-3.82, 9.36, 35.44], [3.86, 7.85, 35.47], [1.52, 7.48, 35.44], [-1.51, 9.93, 35.44], [0.88, 9.7, 35.0], [-0.87, 7.67, 35.09], [-1.03, 2.4, 34.69], [-3.17, 6.86, 34.9], [-2.1, 4.66, 34.63], [0.2, 5.59, 34.42], [-4.31, 3.49, 34.47], [-5.17, 5.73, 34.15], [1.13, 3.32, 34.31], [-7.47, 5.1, 33.83], [-4.99, 8.15, 33.79], [2.83, 6.35, 33.76], [-2.86, 11.01, 33.77], [2.58, 8.7, 33.41], [-2.58, 8.65, 33.38], [0.51, 7.52, 33.02], [-0.57, 9.89, 33.0], [-1.63, 6.46, 32.97], [-2.57, 2.64, 32.92], [-0.82, 4.28, 32.54], [-3.38, 4.79, 32.54], [-5.74, 4.19, 32.3], [1.56, 4.88, 32.3], [-6.24, 6.61, 32.16], [-0.37, 1.97, 32.01], [-3.82, 7.1, 32.01], [-4.41, 9.47, 31.78], [-3.93, 12.0, 31.82], [-2.26, 10.3, 31.32], [2.2, 7.04, 31.33], [1.16, 9.2, 31.28], [-1.2, 8.16, 31.28], [-4.24, 2.92, 30.89], [0.01, 6.12, 30.91], [-1.91, 3.3, 30.64], [-2.37, 5.89, 30.54], [-4.69, 5.39, 30.5], [0.52, 3.71, 30.54], [-5.43, 7.6, 30.02], [-7.03, 5.59, 30.08], [-3.13, 8.44, 29.89], [3.08, 8.76, 29.93], [-4.12, 10.71, 29.68], [-5.92, 3.6, 29.33], [1.79, 5.48, 29.38], [0.99, 7.8, 29.17], [-1.07, 9.52, 29.16], [-1.23, 7.11, 28.89], [-2.96, 1.94, 28.96], [-3.41, 4.27, 28.88], [-0.81, 4.82, 28.91], [-3.83, 6.59, 28.45], [-0.54, 2.48, 28.82], [-5.72, 5.29, 27.34], [1.71, 3.93, 27.35], [-7.82, 4.39, 28.15], [-4.52, 8.86, 28.0], [-2.88, 10.55, 27.5], [2.81, 6.79, 27.54], [-4.61, 2.75, 27.26], [0.42, 6.19, 27.24], [0.05, 8.63, 27.0], [-2.32, 8.26, 27.22], [2.39, 9.11, 27.32], [-2.11, 3.27, 27.01], [-2.07, 5.72, 26.96], [-0.23, 4.3, 25.97], [-3.92, 4.53, 25.96], [-4.27, 7.24, 26.13], [0.27, 2.15, 26.67], [-4.03, 12.27, 25.97]], "relaxed_positions_A": [[-4.15, 4.15, 6.76], [-2.07, 6.22, 6.86], [-4.15, 4.14, 8.8], [-2.07, 4.14, 8.8], [-4.15, 6.22, 8.8], [-2.08, 6.22, 10.74], [-4.14, 4.15, 10.87], [-2.07, 6.22, 13.36], [-4.14, 4.14, 13.49], [-2.07, 6.22, 15.43], [-4.14, 6.22, 15.43], [-2.07, 4.14, 15.43], [0.0, 8.29, 17.38], [-2.07, 6.22, 17.5], [-4.14, 4.19, 20.0], [-2.09, 6.25, 20.12], [-4.13, 4.2, 22.06], [-2.08, 4.19, 22.14], [-4.14, 6.24, 22.08], [-2.02, 6.49, 24.01], [-0.01, 8.33, 24.01], [-4.15, 8.29, 6.76], [-2.07, 10.36, 6.86], [-4.15, 8.29, 8.8], [-2.07, 8.29, 8.8], [-4.15, 10.36, 8.8], [-2.08, 10.36, 10.74], [-4.14, 8.29, 10.87], [-2.07, 10.36, 13.36], [-4.14, 8.29, 13.49], [-2.07, 10.36, 15.43], [-4.14, 10.36, 15.43], [-2.07, 8.29, 15.43], [-4.14, 4.14, 17.38], [-2.07, 10.36, 17.5], [-4.23, 8.29, 19.99], [-2.05, 10.42, 20.14], [-4.16, 8.35, 22.03], [-2.07, 8.35, 21.94], [-4.14, 10.42, 21.97], [-2.07, 10.26, 24.17], [-4.05, 4.24, 24.27], [-0.0, 0.0, 6.76], [-6.22, 6.22, 6.86], [4.14, 8.29, 8.8], [-6.22, 4.14, 8.8], [-0.0, 2.07, 8.8], [-6.22, 6.22, 10.74], [-0.0, 0.0, 10.87], [-6.22, 6.22, 13.36], [-8.29, 4.14, 13.49], [-6.22, 6.22, 15.43], [0.0, 2.07, 15.43], [-6.22, 4.14, 15.43], [-4.14, 8.29, 17.38], [-6.22, 6.22, 17.5], [-8.2, 4.27, 20.01], [-6.22, 6.25, 20.13], [-4.12, 12.46, 22.07], [-6.18, 4.2, 22.19], [-0.01, 2.13, 22.22], [-6.18, 6.32, 24.03], [-4.11, 8.36, 24.03], [-0.0, 4.15, 6.76], [2.07, 6.22, 6.86], [-0.0, 4.14, 8.8], [2.07, 4.14, 8.8], [-0.0, 6.22, 8.8], [2.07, 6.22, 10.74], [-0.0, 4.15, 10.87], [2.07, 6.22, 13.36], [0.0, 4.14, 13.49], [2.07, 6.22, 15.43], [0.0, 6.22, 15.43], [-6.22, 8.29, 15.43], [4.14, 8.29, 17.38], [2.07, 6.22, 17.5], [-0.04, 4.12, 20.0], [2.07, 6.24, 20.14], [-0.03, 4.19, 22.06], [2.01, 4.2, 22.12], [-0.0, 6.23, 22.02], [2.1, 6.26, 24.17], [4.1, 8.19, 24.11], [-0.0, 8.29, 6.76], [-2.07, 2.07, 6.86], [-0.0, 8.29, 8.8], [2.07, 8.29, 8.8], [-4.15, 2.07, 8.8], [-2.08, 2.07, 10.74], [-0.0, 8.29, 10.87], [-2.07, 2.07, 13.36], [0.0, 8.29, 13.49], [-2.07, 2.07, 15.43], [-4.14, 2.07, 15.43], [2.07, 8.29, 15.43], [0.0, 4.14, 17.38], [-2.07, 2.07, 17.5], [0.04, 8.36, 19.98], [-2.05, 2.1, 20.13], [0.02, 8.33, 22.01], [2.1, 8.32, 22.02], [-4.14, 2.16, 22.11], [-2.16, 1.94, 24.09], [-0.07, 4.34, 24.25], [-3.86, 6.59, 38.2], [-5.86, 5.17, 38.05], [1.62, 3.71, 38.03], [-7.99, 4.29, 38.13], [-4.5, 8.8, 37.95], [-2.93, 10.54, 37.56], [2.82, 6.77, 37.73], [0.4, 6.23, 37.34], [-4.66, 2.78, 37.34], [0.11, 8.68, 37.28], [-2.26, 8.15, 37.26], [-1.68, 0.89, 37.08], [-2.36, 3.18, 36.8], [-1.87, 5.72, 36.97], [-0.19, 4.06, 36.48], [-4.02, 4.93, 36.5], [-5.29, 6.99, 36.27], [0.61, 1.88, 36.59], [2.11, 5.07, 36.02], [-6.26, 4.04, 35.92], [-3.81, 9.26, 35.6], [3.86, 7.76, 35.63], [1.52, 7.39, 35.6], [-1.51, 9.84, 35.6], [0.89, 9.6, 35.16], [-0.87, 7.57, 35.25], [-1.03, 2.31, 34.85], [-3.16, 6.77, 35.06], [-2.1, 4.56, 34.79], [0.2, 5.49, 34.58], [-4.31, 3.4, 34.63], [-5.17, 5.63, 34.31], [1.14, 3.23, 34.47], [-7.46, 5.0, 33.99], [-4.98, 8.06, 33.95], [2.84, 6.26, 33.92], [-2.86, 10.92, 33.93], [2.58, 8.61, 33.57], [-2.57, 8.56, 33.54], [0.52, 7.43, 33.18], [-0.56, 9.8, 33.16], [-1.62, 6.37, 33.13], [-2.57, 2.54, 33.08], [-0.81, 4.19, 32.7], [-3.37, 4.7, 32.7], [-5.74, 4.1, 32.46], [1.56, 4.79, 32.46], [-6.23, 6.52, 32.32], [-0.37, 1.88, 32.17], [-3.82, 7.01, 32.17], [-4.4, 9.4, 31.94], [-3.93, 11.91, 31.96], [-2.26, 10.25, 31.45], [2.21, 6.93, 31.45], [1.16, 9.09, 31.44], [-1.21, 8.09, 31.43], [-4.24, 2.83, 31.02], [0.05, 6.06, 31.04], [-1.89, 3.16, 30.79], [-2.3, 5.75, 30.76], [-4.67, 5.28, 30.65], [0.5, 3.63, 30.66], [-5.43, 7.55, 30.22], [-7.03, 5.51, 30.23], [-3.13, 8.45, 30.05], [3.08, 8.72, 30.08], [-4.16, 10.66, 29.77], [-5.89, 3.55, 29.39], [1.74, 5.36, 29.4], [1.03, 7.72, 29.26], [-1.08, 9.45, 29.25], [-1.22, 7.04, 29.03], [-2.97, 1.84, 29.05], [-3.33, 4.15, 28.99], [-0.84, 4.74, 29.01], [-3.67, 6.48, 28.83], [-0.55, 2.42, 28.9], [-5.91, 4.82, 27.15], [1.75, 4.02, 27.21], [-7.89, 4.32, 28.25], [-4.52, 8.74, 28.1], [-2.87, 10.49, 27.57], [2.82, 6.69, 27.57], [-4.56, 2.67, 27.32], [0.38, 6.15, 27.3], [-0.01, 8.55, 27.15], [-2.39, 8.13, 27.31], [2.37, 9.05, 27.35], [-2.09, 3.2, 27.02], [-2.08, 5.65, 27.01], [-0.24, 4.28, 25.96], [-3.92, 4.47, 25.96], [-4.42, 6.75, 26.63], [0.3, 2.16, 26.74], [-4.04, 12.28, 26.0]], "largest_force_eV_per_A": 0.077}, "notes_on_the_results": {"warnings": ["The joined cell has rearranged, moving an atom of Cu in Cu₁₅Si₄ by 2.0 Å, and another search could end elsewhere."]}, "run_times": ["structure search with the learned potential PET-MAD and D3 (200 atoms): 834 s on 16 vCPUs (AMD EPYC).", "r²SCAN+rVV10 potentials and edges of a bulk crystal in our DFT code (7 atoms): 5 s on 16 vCPUs (AMD EPYC).", "HSE06 band edges of a bulk crystal in our DFT code (7 atoms): 8 s on 16 vCPUs (Intel Xeon).", "r²SCAN+rVV10 relaxation of a slab in our DFT code, 2 runs (200 atoms): 5,138 to 8,071 s each on 16 vCPUs (Intel Xeon).", "r²SCAN+rVV10 relaxation of a slab in our DFT code, 7 runs (95 to 200 atoms): 54 to 2,534 s each on 16 vCPUs (AMD EPYC, Intel Xeon).", "r²SCAN+rVV10 single point of a slab in our DFT code, 3 runs (200 atoms): 562 to 639 s each on 60 vCPUs (Intel Xeon).", "r²SCAN+rVV10 single point of a slab in our DFT code, 4 runs (95 to 105 atoms): 84 to 276 s each on 16 vCPUs (AMD EPYC, Intel Xeon)."]}